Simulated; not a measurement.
{"material": "amorphous Si₇₀Al₂₃Ti₇ oxide", "family": "silicate, aluminate and oxynitride glasses", "design": {"Al": 23, "Mg": 0, "Sr": 0, "La": 0, "Y": 0, "Sc": 0, "Ta": 0, "Ti": 7, "nitrogen": 0}, "nominal_atomic_percent": {"Si": 24.26, "Al": 7.97, "Ti": 2.43, "O": 65.34}, "method": "One small cell of this glass, which a learned potential quenched from the melt. r²SCAN in the DFT code relaxed the atoms without spin, in a cell whose volume the potential had set, and HSE06 was run on the result. A gap lies between a cell's highest filled and lowest empty levels at Γ, so tail and defect states count. The formation energy is from the elements' crystals and O₂ and N₂ molecules, with no correction. The quench is many orders of magnitude faster than any real melt's, and the glass has no hydrogen or pores, so a deposited film may be denser or lighter. This composition may crystallise or unmix when it is really melted.", "check_against_measurements": "None of these values has been checked against measurements.", "atoms_in_the_cell": {"Al": 6, "O": 51, "Si": 19, "Ti": 2}, "shows_crystalline_order": false, "formation_energy_ev_per_atom": -2.963, "r2scan_gap_ev": 3.375, "hse06_gap_ev": 4.7, "relaxation": {"converged": true, "steps": 8, "energy_change_ev": -0.084, "largest_force_left_ev_per_angstrom": 0.029}, "structure_from_the_learned_potential": {"cubic_cell_side_angstrom": 10.489, "positions_angstrom": {"Al": [[10.27, 4.772, 0.785], [7.249, 3.336, 0.425], [1.138, 6.298, 3.39], [5.338, 1.386, 0.502], [7.601, 9.81, 1.303], [2.192, 1.027, 1.358]], "O": [[4.96, 2.599, 7.483], [1.308, 4.305, 0.231], [9.106, 3.283, 0.788], [1.773, 2.963, 4.853], [5.974, 2.787, 1.598], [7.885, 5.97, 2.193], [5.5, 6.311, 3.334], [7.92, 6.589, 4.727], [4.298, 3.565, 3.773], [0.657, 1.343, 0.601], [2.07, 9.994, 2.202], [7.691, 6.772, 8.458], [2.459, 2.419, 2.361], [0.016, 6.072, 2.004], [1.323, 9.289, 7.28], [4.267, 9.642, 3.611], [8.412, 8.323, 0.864], [6.905, 9.758, 2.905], [2.825, 5.924, 9.288], [1.852, 9.285, 4.754], [3.732, 0.752, 0.452], [8.499, 0.782, 0.829], [0.493, 0.747, 5.759], [0.133, 6.415, 4.779], [9.11, 4.512, 8.45], [6.165, 8.317, 7.061], [6.022, 10.261, 0.529], [3.96, 9.805, 6.94], [5.191, 6.053, 7.993], [3.791, 5.063, 1.044], [9.299, 6.05, 0.013], [6.834, 4.129, 3.726], [5.778, 1.487, 3.726], [6.209, 0.351, 7.904], [3.418, 3.377, 9.426], [7.652, 2.571, 7.416], [9.52, 1.945, 9.102], [2.504, 7.5, 3.148], [7.05, 4.811, 10.103], [2.328, 5.019, 3.281], [3.089, 9.023, 9.283], [6.373, 2.208, 9.734], [3.254, 4.608, 7.07], [10.283, 2.974, 6.737], [6.1, 10.175, 5.38], [9.784, 8.764, 5.552], [4.211, 7.866, 1.303], [3.045, 7.344, 7.136], [9.41, 7.979, 3.09], [5.642, 8.126, 9.571], [2.292, 2.165, 7.262]], "Si": [[8.24, 5.563, 9.343], [2.809, 4.64, 10.295], [3.462, 3.158, 7.796], [5.582, 9.786, 6.826], [0.682, 9.621, 5.817], [3.576, 6.002, 7.849], [1.103, 2.207, 6.13], [6.312, 1.948, 8.085], [9.02, 7.085, 1.716], [9.372, 7.439, 4.628], [7.04, 5.781, 3.573], [2.669, 3.431, 3.567], [6.178, 7.308, 8.303], [5.756, 10.337, 3.832], [9.165, 2.986, 7.898], [2.703, 9.166, 3.397], [5.722, 3.014, 3.27], [9.66, 1.706, 0.235], [2.837, 8.878, 7.686]], "Ti": [[4.462, 9.128, 0.043], [3.966, 6.361, 2.334]]}}, "structure_relaxed_by_dft": {"cubic_cell_side_angstrom": 10.489, "positions_angstrom": {"Al": [[10.27, 4.795, 0.767], [7.255, 3.351, 0.423], [1.133, 6.281, 3.401], [5.333, 1.386, 0.515], [7.597, 9.809, 1.314], [2.188, 1.006, 1.344]], "O": [[4.959, 2.595, 7.507], [1.319, 4.34, 0.236], [9.11, 3.301, 0.783], [1.781, 2.925, 4.866], [5.969, 2.815, 1.584], [7.864, 5.982, 2.194], [5.495, 6.302, 3.347], [7.918, 6.573, 4.734], [4.283, 3.582, 3.774], [0.653, 1.354, 0.6], [2.093, 9.946, 2.151], [7.709, 6.786, 8.452], [2.464, 2.377, 2.38], [10.483, 6.083, 2.005], [1.336, 9.27, 7.263], [4.257, 9.614, 3.624], [8.395, 8.322, 0.855], [6.904, 9.723, 2.927], [2.877, 5.948, 9.307], [1.803, 9.276, 4.71], [3.726, 0.762, 0.433], [8.488, 0.797, 0.853], [0.506, 0.733, 5.787], [0.13, 6.427, 4.783], [9.123, 4.515, 8.462], [6.195, 8.331, 7.034], [6.007, 10.252, 0.547], [3.97, 9.804, 6.933], [5.218, 6.069, 7.987], [3.804, 5.069, 1.066], [9.283, 6.064, 0.012], [6.833, 4.115, 3.726], [5.7, 1.463, 3.633], [6.209, 0.354, 7.912], [3.414, 3.395, 9.445], [7.651, 2.587, 7.426], [9.508, 1.954, 9.114], [2.522, 7.473, 3.143], [7.032, 4.808, 10.07], [2.269, 4.971, 3.268], [3.105, 9.032, 9.276], [6.38, 2.195, 9.743], [3.271, 4.614, 7.097], [10.292, 2.971, 6.749], [6.102, 10.239, 5.384], [9.768, 8.76, 5.559], [4.242, 7.838, 1.3], [3.076, 7.351, 7.143], [9.379, 7.982, 3.092], [5.65, 8.143, 9.554], [2.299, 2.171, 7.287]], "Si": [[8.241, 5.568, 9.34], [2.823, 4.668, 10.306], [3.468, 3.162, 7.82], [5.589, 9.803, 6.817], [0.671, 9.604, 5.814], [3.602, 6.014, 7.86], [1.11, 2.193, 6.153], [6.322, 1.951, 8.094], [9.009, 7.095, 1.713], [9.372, 7.442, 4.622], [7.039, 5.775, 3.577], [2.656, 3.408, 3.567], [6.2, 7.323, 8.28], [5.74, 10.32, 3.825], [9.17, 2.989, 7.909], [2.7, 9.152, 3.377], [5.701, 3.018, 3.261], [9.657, 1.712, 0.242], [2.847, 8.881, 7.682]], "Ti": [[4.473, 9.115, 0.028], [3.981, 6.382, 2.326]]}}, "run_times": ["a learned potential's quench at 7 K/ps in LAMMPS, 4 melts to a run, 4 runs (401 atoms): 4,444 to 4,530 s each on 4 vCPUs (AMD EPYC).", "a learned potential's quench of 6 small cells in LAMMPS (78 atoms): 210 s on 4 vCPUs (AMD EPYC).", "r²SCAN relaxation, 6 runs (78 atoms): 27 to 64 s each on 16 vCPUs (AMD EPYC, Intel Xeon).", "r²SCAN single point, 6 runs (78 atoms): 9 to 15 s each on 16 vCPUs (Intel Xeon).", "HSE06 single point, 6 runs (78 atoms): 15 to 35 s each on 16 vCPUs (AMD EPYC, Intel Xeon)."]}